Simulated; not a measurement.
{"formula": "K2Cu2SeS", "space_group": "Amm2", "property": "Bader charges", "method": {"name": "r²SCAN+rVV10, with Bader's analysis of the density", "program": "our DFT code", "known_error": "In our tests on over 100 crystals, our DFT code's and VASP's mean charges of an element differed by 0.01 e in the median, and by about 0.3 e at most, in perchlorates, where our DFT code's match a calculation with all the electrons."}, "notes": ["A Bader charge is not an oxidation state: in a salt it's usually smaller, and in an alloy it also counts how the atoms share the space.", "Our own script averages the atoms' charges, and gives any maximum of the density on a bond between two like atoms of a non-metal or metalloid to those atoms.", "The remaining notes are on the crystal's structure and ground state.", "r²SCAN+rVV10 puts Cu's and Ag's filled d levels too high, so such a compound's gap is typically 0.6 to 1.1 eV too narrow, and can close."], "structure": {"cell": {"a": 4.888, "b": 4.723, "c": 14.391}, "sites": [["K", "2a", 0, 0, 0], ["K", "2b", 0.5, 0, 0.2987], ["Cu", "4c", 0.251, 0, 0.6424], ["Se", "2a", 0, 0, 0.7749], ["S", "2b", 0.5, 0, 0.5196]], "relaxed_in": "r²SCAN+rVV10", "starting_structure": "a guess, made by putting other elements into another crystal's structure, and relaxing or resizing it with learned potentials"}, "values": {"mean_charges_e": {"K": 0.81, "Cu": 0.19, "Se": -0.97, "S": -1.04}, "mean_basin_volumes_Å3": {"K": 22.8, "Cu": 19.9, "Se": 42.1, "S": 38.2}}, "ground_state": {"method": "r²SCAN+rVV10", "program": "our DFT code", "energy_above_hull_meV_per_atom": 27, "magnetic_order": "none"}, "run_times": {"this_property": ["Our DFT code, r²SCAN+rVV10 single point with Bader charges (6 atoms, 216 k-points): 36 s on 4 vCPUs (Intel Xeon)."]}}